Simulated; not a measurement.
{"subject": "Diffusion of H as an interstitial, at charge -1, along the Σ5 (310)[001] symmetric tilt boundary of Si (diamond)", "series": ["Interstitials diffusing along the Σ5 (310)[001] symmetric tilt boundary of Si (diamond), in which the moving element or its charge changes", "Diffusion of H as an interstitial, at charge -1, along grain boundaries of Si (diamond), in which the boundary changes"], "method": "Plane-wave PAW r²SCAN, at a cutoff of 510 eV, with no spin–orbit coupling, zero-point energy, tunnelling or entropy. The periodic cell has 144 sites and one defect, 10.2 Å from its images. Its size is fixed, as are the atoms at its second boundary, 15.6 Å away. The perfect crystal's cell has 216 sites, and meshes that are about as dense. A learned potential proposed the defect's forms and the hops between them, some of several atoms at once, within about 4.5 Å of the boundary. An optimiser of ours then relaxed on r²SCAN's forces the forms that might be lowest, and the forms and saddles of the lowest routes, aiming at 0.03 eV/Å, on 6 k-points and with a Gaussian smearing of 0.01 eV. Those runs had no spin. Hops in which atoms pass from site to site in a ring round the cell were left out. Each relaxed hop was traced from end to end, in steps that move no atom by more than about 0.7 Å, so a short one may have no points but its ends and its top. No frequencies were calculated. Each energy is a single point on 6 k-points, with a search for lower electronic states, extrapolated from a smearing of 0.01 eV. In the hybrids that search is the program's lighter one. The other methods are such single points on r²SCAN's deciding structures, on 6 k-points, scaled to their own volume of Si: HSE06 (480 eV, lengths × 0.999), DD-PBE0 (480 eV, lengths × 1.0024) and PBEsol (480 eV, lengths × 0.9978). Lengths, charges and moments are r²SCAN's. DD-PBE0 is a dielectric-dependent hybrid, whose share of exact exchange, 0.085, is one over r²SCAN's electronic permittivity of the host. The cell's charge is fixed, on a uniform background, with no correction for its images. Levels are means over the k-points, counted from the perfect crystal's valence edge. One with little share near the defect is the host's. The cell's charge bends the bands, and so shifts them by tenths of an eV or more. A route is a chain of hops that carries H on without end, at least partly along the named direction, and its migration barrier is its highest point over that defect's lowest form. Each migration barrier counts from the lowest state in its own cell, so where the boundary binds the mover it can have a higher one than the crystal and still carry more.", "known_errors": "In random cases with a gap, a second search, twice as hard and on another potential, changed the easiest direction's value by 0.14 eV on average (10% of the mean value), and by over 0.1 eV in 2 of 12, and the other direction's by 0.05 eV on average (3% of the mean value), and by over 0.1 eV in 1 of 10. In tests, mostly of metals' grain boundaries, a new search in a cell of about twice the area changed the easiest direction's value by 0.15 eV on average (8% of the mean value), and by over 0.1 eV in 7 of 12, and the other direction's by 0.13 eV on average (6% of the mean value), and by over 0.1 eV in 3 of 11. One ordered boundary or interface at 0 K isn't a real one, which is more disordered and has many routes.", "lab_check": "Too few measurements could be compared to pass or fail our migration barriers in semiconductors. The mean error of r²SCAN was 1.39 eV for 5 activation energies of guests in polycrystalline Si, two of them of one guest (51% of their size, with 4 of ours too low). A dopant's measured one includes the cost of forming the defect that carries it, which a migration barrier doesn't. Counted instead from the dopant on its site, as we did only afterwards, As's two values are 30 and 33% too low.", "clean_boundary": {"method": "r²SCAN", "crystal": "diamond", "sigma": 5, "disorientation_deg": 36.87, "energy_J_m2": 0.403, "excess_volume_A": 0.14, "work_of_separation_J_m2": 2.89, "roomiest_hole_radius_A": 2.53, "roomiest_hole_radius_in_the_bulk_A": 2.36, "repeat_in_coincidence_cells": 1, "found_by": "A search of 964 trials on interatomic potentials, ranked by the learned PET-MAD, varied the grains' slide, the boundary's number of atoms and its repeat, at the crystal's composition. r²SCAN relaxed the lowest candidates, and this is the lowest of those that ended soundly, or the simplest that ties with it."}, "gap_of_the_perfect_crystal_eV": {"r²SCAN": 0.77, "HSE06": 1.14, "DD-PBE0": 0.99, "PBEsol": 0.47}, "doubts": ["Some of these results are doubtful; see the notes after them."], "in_the_perfect_crystal": [{"defect": "H as an interstitial", "searched": {"PET-MAD": {"starts": 51, "forms": 2, "paths": 15}, "r²SCAN": {"forms": 2, "paths": 2}}, "forms": [{"form": "A", "H": {"neighbours_A": {"Si": [1.7]}, "next_atom_beyond_those_A": 2.48, "Voronoi_volume_A3": 13.9, "Bader_charge_e": -0.56}, "levels": {"r²SCAN": {"highest_filled": {"eV": 0.11, "share_near_the_defect": 0.4}, "lowest_empty": {"eV": 0.98, "share_near_the_defect": 0.03}}, "HSE06": {"highest_filled": {"eV": 0.19, "share_near_the_defect": 0.42}, "lowest_empty": {"eV": 1.35, "share_near_the_defect": 0.03}}}, "over_the_lowest_form_eV": {"r²SCAN": 0.0}}], "main_hops": [{"hop": 1, "between_forms": ["A", "A"], "atoms_that_move_A": [["H", 0.55]], "H_at_the_top": {"neighbours_A": {"Si": [2.02, 2.03]}, "next_atom_beyond_those_A": 2.52, "Voronoi_volume_A3": 13.9, "Bader_charge_e": -0.43}, "levels": {"r²SCAN": {"highest_filled": {"eV": 0.02, "share_near_the_defect": 0.43}, "lowest_empty": {"eV": 0.98, "share_near_the_defect": 0.03}}}, "top_over_its_two_ends_eV": {"r²SCAN": [0.06, 0.06]}, "top_over_the_lowest_form_eV": {"r²SCAN": 0.06}}, {"hop": 2, "between_forms": ["A", "A"], "atoms_that_move_A": [["H", 3.03]], "H_at_the_top": {"neighbours_A": {"Si": [2.21, 2.23, 2.24, 2.25, 2.27, 2.28]}, "next_atom_beyond_those_A": 3.5, "Voronoi_volume_A3": 14.4, "Bader_charge_e": -0.37}, "levels": {"r²SCAN": {"highest_filled": {"eV": 0.4, "share_near_the_defect": 0.5}, "lowest_empty": {"eV": 0.98, "share_near_the_defect": 0.06}}, "HSE06": {"highest_filled": {"eV": 0.53, "share_near_the_defect": 0.52}, "lowest_empty": {"eV": 1.35, "share_near_the_defect": 0.05}}}, "top_over_its_two_ends_eV": {"r²SCAN": [0.42, 0.42]}, "top_over_the_lowest_form_eV": {"r²SCAN": 0.42}}], "lowest_route_in_any_direction": {"hops_in_a_repeat": 4, "repeat_A": 3.85, "highest_hop": 2, "migration_barrier_eV": {"r²SCAN": 0.42, "HSE06": 0.46, "DD-PBE0": 0.42, "PBEsol": 0.34}}}], "at_the_boundary": [{"defect": "H as an interstitial", "searched": {"PET-MAD": {"starts": 130, "forms": 43, "paths": 301}, "r²SCAN": {"forms": 49, "paths": 22, "further_tops_looked_at": 31}}, "forms": [{"form": "A", "H": {"height_A": 1.58, "neighbours_A": {"Si": [1.59]}, "next_atom_beyond_those_A": 2.58, "Voronoi_volume_A3": 16.6, "Bader_charge_e": -0.65}, "levels": {"r²SCAN": {"highest_filled": {"eV": 0.36, "share_near_the_defect": 0.38}, "lowest_empty": {"eV": 1.05, "share_near_the_defect": 0.01}}, "HSE06": {"highest_filled": {"eV": 0.44, "share_near_the_defect": 0.38}, "lowest_empty": {"eV": 1.41, "share_near_the_defect": 0.01}}}, "over_the_lowest_form_eV": {"r²SCAN": 0.0}}, {"form": "B", "H": {"height_A": 0.04, "neighbours_A": {"Si": [1.59]}, "next_atom_beyond_those_A": 2.5, "Voronoi_volume_A3": 16.3, "Bader_charge_e": -0.64}, "levels": {"r²SCAN": {"highest_filled": {"eV": 0.47, "share_near_the_defect": 0.33}, "lowest_empty": {"eV": 1.03, "share_near_the_defect": 0.01}}, "HSE06": {"highest_filled": {"eV": 0.57, "share_near_the_defect": 0.33}, "lowest_empty": {"eV": 1.4, "share_near_the_defect": 0.01}}}, "over_the_lowest_form_eV": {"r²SCAN": 0.02}}, {"form": "C", "H": {"height_A": 1.0, "neighbours_A": {"Si": [1.61]}, "next_atom_beyond_those_A": 2.43, "Voronoi_volume_A3": 16.6, "Bader_charge_e": -0.63}, "levels": {"r²SCAN": {"highest_filled": {"eV": 0.36, "share_near_the_defect": 0.34}, "lowest_empty": {"eV": 1.03, "share_near_the_defect": 0.01}}}, "over_the_lowest_form_eV": {"r²SCAN": 0.1}}, {"form": "D", "H": {"height_A": 2.1, "neighbours_A": {"Si": [1.58]}, "next_atom_beyond_those_A": 2.71, "Voronoi_volume_A3": 16.3, "Bader_charge_e": -0.65}, "levels": {"r²SCAN": {"highest_filled": {"eV": 0.31, "share_near_the_defect": 0.41}, "lowest_empty": {"eV": 1.02, "share_near_the_defect": 0.01}}}, "over_the_lowest_form_eV": {"r²SCAN": 0.18}}, {"form": "E", "H": {"height_A": 0.09, "neighbours_A": {"Si": [1.66]}, "next_atom_beyond_those_A": 2.41, "Voronoi_volume_A3": 15.3, "Bader_charge_e": -0.58}, "levels": {"r²SCAN": {"highest_filled": {"eV": 0.33, "share_near_the_defect": 0.42}, "lowest_empty": {"eV": 1.02, "share_near_the_defect": 0.01}}}, "over_the_lowest_form_eV": {"r²SCAN": 0.24}}, {"form": "F", "H": {"height_A": 0.38, "neighbours_A": {"Si": [1.73]}, "next_atom_beyond_those_A": 2.16, "Voronoi_volume_A3": 15.3, "Bader_charge_e": -0.54}, "levels": {"r²SCAN": {"highest_filled": {"eV": 0.3, "share_near_the_defect": 0.45}, "lowest_empty": {"eV": 1.04, "share_near_the_defect": 0.01}}}, "over_the_lowest_form_eV": {"r²SCAN": 0.24}}], "main_hops": [{"hop": 1, "between_forms": ["E", "B"], "atoms_that_move_A": [["H", 2.1]], "H_at_the_top": {"height_A": 0.28, "neighbours_A": {"Si": [1.93, 2.02]}, "next_atom_beyond_those_A": 2.58, "Voronoi_volume_A3": 15.8, "Bader_charge_e": -0.43}, "levels": {"r²SCAN": {"highest_filled": {"eV": 0.43, "share_near_the_defect": 0.44}, "lowest_empty": {"eV": 1.03, "share_near_the_defect": 0.01}}}, "top_over_its_two_ends_eV": {"r²SCAN": [0.07, 0.3]}, "top_over_the_lowest_form_eV": {"r²SCAN": 0.31}}, {"hop": 2, "between_forms": ["F", "B"], "atoms_that_move_A": [["H", 1.57]], "H_at_the_top": {"height_A": 0.27, "neighbours_A": {"Si": [1.93, 1.96]}, "next_atom_beyond_those_A": 2.67, "Voronoi_volume_A3": 16.0, "Bader_charge_e": -0.46}, "levels": {"r²SCAN": {"highest_filled": {"eV": 0.47, "share_near_the_defect": 0.45}, "lowest_empty": {"eV": 1.03, "share_near_the_defect": 0.01}}}, "top_over_its_two_ends_eV": {"r²SCAN": [0.1, 0.32]}, "top_over_the_lowest_form_eV": {"r²SCAN": 0.34}}, {"hop": 3, "between_forms": ["A", "E"], "atoms_that_move_A": [["H", 1.64]], "H_at_the_top": {"height_A": 0.42, "neighbours_A": {"Si": [1.91, 1.97]}, "next_atom_beyond_those_A": 2.55, "Voronoi_volume_A3": 15.9, "Bader_charge_e": -0.47}, "levels": {"r²SCAN": {"highest_filled": {"eV": 0.43, "share_near_the_defect": 0.44}, "lowest_empty": {"eV": 1.03, "share_near_the_defect": 0.02}}}, "top_over_its_two_ends_eV": {"r²SCAN": [0.38, 0.14]}, "top_over_the_lowest_form_eV": {"r²SCAN": 0.38}}, {"hop": 4, "between_forms": ["C", "E"], "atoms_that_move_A": [["H", 1.28]], "H_at_the_top": {"height_A": 0.41, "neighbours_A": {"Si": [1.9, 1.96]}, "next_atom_beyond_those_A": 2.56, "Voronoi_volume_A3": 15.9, "Bader_charge_e": -0.47}, "levels": {"r²SCAN": {"highest_filled": {"eV": 0.44, "share_near_the_defect": 0.44}, "lowest_empty": {"eV": 1.04, "share_near_the_defect": 0.01}}}, "top_over_its_two_ends_eV": {"r²SCAN": [0.28, 0.14]}, "top_over_the_lowest_form_eV": {"r²SCAN": 0.38}}, {"hop": 5, "between_forms": ["A", "D"], "atoms_that_move_A": [["H", 1.76]], "H_at_the_top": {"height_A": 1.93, "neighbours_A": {"Si": [1.94, 2.08]}, "next_atom_beyond_those_A": 2.54, "Voronoi_volume_A3": 16.7, "Bader_charge_e": -0.44}, "levels": {"r²SCAN": {"highest_filled": {"eV": 0.41, "share_near_the_defect": 0.48}, "lowest_empty": {"eV": 1.03, "share_near_the_defect": 0.01}}, "HSE06": {"highest_filled": {"eV": 0.52, "share_near_the_defect": 0.5}, "lowest_empty": {"eV": 1.4, "share_near_the_defect": 0.01}}}, "top_over_its_two_ends_eV": {"r²SCAN": [0.51, 0.33]}, "top_over_the_lowest_form_eV": {"r²SCAN": 0.51}}, {"hop": 6, "between_forms": ["F", "D"], "atoms_that_move_A": [["H", 2.25]], "H_at_the_top": {"height_A": 1.79, "neighbours_A": {"Si": [2.06, 2.12]}, "next_atom_beyond_those_A": 2.47, "Voronoi_volume_A3": 16.1, "Bader_charge_e": -0.4}, "levels": {"r²SCAN": {"highest_filled": {"eV": 0.42, "share_near_the_defect": 0.51}, "lowest_empty": {"eV": 1.02, "share_near_the_defect": 0.01}}, "HSE06": {"highest_filled": {"eV": 0.53, "share_near_the_defect": 0.52}, "lowest_empty": {"eV": 1.4, "share_near_the_defect": 0.01}}}, "top_over_its_two_ends_eV": {"r²SCAN": [0.28, 0.35]}, "top_over_the_lowest_form_eV": {"r²SCAN": 0.52}}, {"hop": 7, "between_forms": ["B", "C"], "atoms_that_move_A": [["H", 3.15]], "H_at_the_top": {"height_A": 0.15, "neighbours_A": {"Si": [1.51]}, "next_atom_beyond_those_A": 2.22, "Voronoi_volume_A3": 16.6}, "levels": {"r²SCAN": {"highest_filled": {"eV": 0.83, "share_near_the_defect": 0.5}, "lowest_empty": {"eV": 1.05, "share_near_the_defect": 0.03}}, "HSE06": {"highest_filled": {"eV": 1.07, "share_near_the_defect": 0.53}, "lowest_empty": {"eV": 1.42, "share_near_the_defect": 0.02}}}, "top_over_its_two_ends_eV": {"r²SCAN": [0.86, 0.78]}, "top_over_the_lowest_form_eV": {"r²SCAN": 0.88}}], "lowest_route_along_[001]": {"hops_in_a_repeat": 5, "repeat_A": {"[001]": 5.44, "[1-30]": 0.0}, "highest_hop": 6, "migration_barrier_eV": {"r²SCAN": 0.52, "HSE06": 0.53, "DD-PBE0": 0.49, "PBEsol": 0.41}}, "lowest_route_along_[1-30]": {"hops_in_a_repeat": 6, "repeat_A": {"[001]": 0.0, "[1-30]": 8.61}, "highest_hop": 7, "migration_barrier_eV": {"r²SCAN": 0.88, "HSE06": 0.96, "DD-PBE0": 0.9, "PBEsol": 0.84}}}], "result": {"in the perfect crystal": {"migration_barrier_eV": {"r²SCAN": 0.42, "HSE06": 0.46, "DD-PBE0": 0.42, "PBEsol": 0.34}}, "along [001]": {"migration_barrier_eV": {"r²SCAN": 0.52, "HSE06": 0.53, "DD-PBE0": 0.49, "PBEsol": 0.41}}, "along [1-30]": {"migration_barrier_eV": {"r²SCAN": 0.88, "HSE06": 0.96, "DD-PBE0": 0.9, "PBEsol": 0.84}}, "easiest_direction_less_the_perfect_crystal_eV": {"r²SCAN": 0.11, "HSE06": 0.07, "DD-PBE0": 0.07, "PBEsol": 0.06}, "agreement": "The methods agree on the sign. In r²SCAN, HSE06, DD-PBE0 and PBEsol the migration barrier is higher along the boundary. They span 0.05 eV, or 45% of the largest. A charged cell gives no segregation energy, so this doesn't say whether the boundary carries more or less than the crystal. A barrier can be higher only because the defect is bound.", "log10_rates": {"about": "The common logarithm of (kT/h) exp(−E/kT), per second, with that migration barrier as E. The prefactor is assumed, and entropies and correlation are left out, so it may be off by a few powers of ten. It's for a defect that is already there.", "at_400_C": {"easiest direction": {"r²SCAN": 9.3, "HSE06": 9.2, "DD-PBE0": 9.5, "PBEsol": 10.1, "spread": 0.9}, "perfect crystal": {"r²SCAN": 10.0, "HSE06": 9.7, "DD-PBE0": 10.0, "PBEsol": 10.6, "spread": 0.9}}, "at_1000_C": {"easiest direction": {"r²SCAN": 11.4, "HSE06": 11.3, "DD-PBE0": 11.5, "PBEsol": 11.8, "spread": 0.5}, "perfect crystal": {"r²SCAN": 11.8, "HSE06": 11.6, "DD-PBE0": 11.8, "PBEsol": 12.1, "spread": 0.5}}}}, "structures": {"of": "H as an interstitial, at the boundary, relaxed in r²SCAN", "cell_A": [[5.4442, 8.6081, 0.0], [-5.4442, 8.6081, 0.0], [0.0, 0.0, 31.271]], "boundary_at_z_A": 15.64, "symbols": "Si Si Si Si Si Si Si Si Si Si Si Si Si Si Si Si Si Si Si Si Si Si Si Si Si Si Si Si Si Si Si Si Si Si Si Si Si Si Si Si Si Si Si Si Si Si Si Si Si Si Si Si Si Si Si Si Si Si Si Si Si Si Si Si Si Si Si Si Si Si Si Si Si Si Si Si Si Si Si Si Si Si Si Si Si Si Si Si Si Si Si Si Si Si Si Si Si Si Si Si Si Si Si Si Si Si Si Si Si Si Si Si Si Si Si Si Si Si Si Si Si Si Si Si Si Si Si Si Si Si Si Si Si Si Si Si Si Si Si Si Si Si Si Si H", "lowest_form_A": [[4.72, 3.43, 0.38], [2.91, 1.88, 0.91], [3.71, 5.47, 0.99], [5.14, 7.25, 1.69], [1.07, 3.03, 1.89], [4.37, 7.33, 29.38], [0.31, 2.94, 29.58], [1.74, 1.17, 30.28], [2.53, 6.18, 30.36], [0.73, 7.73, 30.89], [4.72, 12.04, 0.38], [2.91, 10.48, 0.91], [3.71, 14.08, 0.99], [5.14, 15.86, 1.69], [1.07, 11.63, 1.89], [4.37, 15.94, 29.38], [0.31, 11.55, 29.58], [1.74, 9.77, 30.28], [2.53, 14.79, 30.36], [0.73, 16.34, 30.89], [3.83, 0.43, 2.56], [2.35, 4.78, 2.74], [1.02, 6.52, 3.51], [5.19, 2.08, 3.57], [2.44, 8.22, 4.32], [3.79, 3.85, 4.37], [5.13, 5.6, 5.22], [1.1, 1.28, 5.29], [3.77, 7.32, 6.08], [2.44, 3.02, 6.12], [1.06, 4.75, 6.94], [5.16, 0.41, 6.98], [2.42, 6.46, 7.82], [3.81, 2.15, 7.82], [5.16, 3.9, 8.67], [1.06, 8.16, 8.71], [2.44, 1.28, 9.52], [3.77, 5.59, 9.56], [1.1, 3.02, 10.35], [5.13, 7.31, 10.43], [3.78, 0.46, 11.27], [2.44, 4.69, 11.31], [5.18, 2.22, 12.08], [1.03, 6.39, 12.12], [2.35, 8.14, 12.9], [3.82, 3.88, 13.08], [1.07, 1.28, 13.76], [5.12, 5.66, 13.95], [3.71, 7.45, 14.66], [2.91, 2.44, 14.74], [4.69, 0.87, 15.29], [0.74, 5.21, 16.02], [2.55, 6.74, 16.56], [1.71, 3.16, 16.63], [0.28, 1.4, 17.33], [4.39, 5.61, 17.58], [1.62, 8.19, 18.2], [3.1, 3.84, 18.38], [4.42, 2.1, 19.16], [0.24, 6.53, 19.2], [3.01, 0.42, 19.99], [1.64, 4.77, 20.0], [0.31, 3.01, 20.85], [4.36, 7.31, 20.89], [1.66, 1.29, 21.72], [3.0, 5.6, 21.74], [4.38, 3.86, 22.56], [0.29, 8.2, 22.61], [3.02, 2.16, 23.45], [1.63, 6.46, 23.45], [0.28, 4.71, 24.29], [4.38, 0.45, 24.33], [3.0, 7.33, 25.16], [1.67, 3.02, 25.19], [4.34, 5.59, 25.98], [0.31, 1.3, 26.05], [1.65, 8.15, 26.9], [3.0, 3.92, 26.95], [0.25, 6.39, 27.7], [4.42, 2.22, 27.76], [3.1, 0.47, 28.53], [1.62, 4.73, 28.71], [3.83, 9.04, 2.56], [2.35, 13.38, 2.74], [1.02, 15.13, 3.51], [5.19, 10.69, 3.57], [2.44, 16.83, 4.32], [3.79, 12.46, 4.37], [5.13, 14.21, 5.22], [1.1, 9.89, 5.29], [3.77, 15.93, 6.08], [2.44, 11.63, 6.12], [1.06, 13.36, 6.94], [5.16, 9.02, 6.98], [2.42, 15.06, 7.82], [3.81, 10.76, 7.82], [5.15, 12.51, 8.67], [1.06, 16.77, 8.71], [2.44, 9.89, 9.53], [3.77, 14.2, 9.56], [1.1, 11.63, 10.36], [5.13, 15.92, 10.42], [3.79, 9.07, 11.28], [2.44, 13.3, 11.32], [5.19, 10.83, 12.07], [1.02, 15.0, 12.14], [2.35, 16.74, 12.9], [3.83, 12.49, 13.08], [1.05, 9.88, 13.76], [5.15, 14.28, 13.94], [3.7, 16.03, 14.64], [2.9, 11.04, 14.72], [4.71, 9.5, 15.25], [0.7, 13.75, 16.03], [2.5, 15.27, 16.49], [1.74, 11.74, 16.63], [0.31, 9.98, 17.34], [4.36, 14.19, 17.51], [1.89, 17.02, 17.97], [3.09, 12.46, 18.39], [4.39, 10.69, 19.15], [0.34, 15.26, 19.15], [3.0, 8.99, 19.97], [1.63, 13.42, 19.98], [0.33, 11.64, 20.84], [4.34, 15.95, 20.93], [1.66, 9.9, 21.71], [3.0, 14.2, 21.74], [4.37, 12.47, 22.56], [0.27, 16.8, 22.6], [3.02, 10.76, 23.45], [1.63, 15.07, 23.44], [0.28, 13.32, 24.29], [4.38, 9.06, 24.34], [3.0, 15.94, 25.15], [1.67, 11.63, 25.19], [4.34, 14.2, 25.98], [0.31, 9.91, 26.05], [1.65, 16.76, 26.9], [3.0, 12.52, 26.95], [0.25, 15.0, 27.7], [4.42, 10.83, 27.76], [3.1, 9.08, 28.53], [1.62, 13.34, 28.71], [-2.47, 9.29, 17.21]], "top_of_the_easiest_route_A": [[4.72, 3.43, 0.38], [2.91, 1.88, 0.91], [3.71, 5.47, 0.99], [5.14, 7.25, 1.69], [1.07, 3.03, 1.89], [4.37, 7.33, 29.38], [0.31, 2.94, 29.58], [1.74, 1.17, 30.28], [2.53, 6.18, 30.36], [0.73, 7.73, 30.89], [4.72, 12.04, 0.38], [2.91, 10.48, 0.91], [3.71, 14.08, 0.99], [5.14, 15.86, 1.69], [1.07, 11.63, 1.89], [4.37, 15.94, 29.38], [0.31, 11.55, 29.58], [1.74, 9.77, 30.28], [2.53, 14.79, 30.36], [0.73, 16.34, 30.89], [3.82, 0.43, 2.56], [2.35, 4.78, 2.74], [1.02, 6.52, 3.51], [5.19, 2.08, 3.57], [2.43, 8.21, 4.32], [3.78, 3.84, 4.37], [5.12, 5.6, 5.22], [1.09, 1.27, 5.29], [3.76, 7.31, 6.08], [2.43, 3.01, 6.11], [1.05, 4.74, 6.93], [5.14, 0.39, 6.97], [2.4, 6.44, 7.83], [3.79, 2.13, 7.82], [5.14, 3.87, 8.65], [1.03, 8.14, 8.71], [2.43, 1.27, 9.53], [3.76, 5.56, 9.56], [1.08, 3.01, 10.35], [5.11, 7.28, 10.41], [3.77, 0.45, 11.3], [2.44, 4.67, 11.32], [5.19, 2.21, 12.07], [1.03, 6.35, 12.14], [2.34, 8.12, 12.89], [3.86, 3.89, 13.08], [1.07, 1.5, 13.73], [5.15, 5.69, 13.93], [3.75, 7.49, 14.64], [2.98, 2.46, 14.75], [4.73, 0.86, 15.26], [0.76, 5.22, 16.07], [2.58, 6.78, 16.55], [1.77, 3.17, 16.63], [0.33, 1.4, 17.32], [4.4, 5.61, 17.52], [1.65, 8.21, 18.2], [3.13, 3.85, 18.39], [4.45, 2.1, 19.14], [0.28, 6.55, 19.21], [3.03, 0.41, 19.94], [1.68, 4.78, 20.0], [0.33, 3.03, 20.84], [4.37, 7.34, 20.92], [1.69, 1.3, 21.7], [3.02, 5.61, 21.75], [4.4, 3.87, 22.56], [0.3, 8.22, 22.61], [3.04, 2.17, 23.45], [1.65, 6.47, 23.45], [0.3, 4.72, 24.3], [4.39, 0.46, 24.34], [3.01, 7.34, 25.16], [1.68, 3.03, 25.19], [4.36, 5.59, 25.98], [0.32, 1.31, 26.06], [1.66, 8.16, 26.9], [3.01, 3.92, 26.95], [0.26, 6.39, 27.7], [4.42, 2.22, 27.76], [3.1, 0.48, 28.53], [1.62, 4.73, 28.71], [3.82, 9.03, 2.56], [2.35, 13.38, 2.74], [1.02, 15.13, 3.51], [5.18, 10.69, 3.57], [2.43, 16.82, 4.32], [3.78, 12.45, 4.37], [5.12, 14.2, 5.21], [1.09, 9.88, 5.3], [3.76, 15.92, 6.07], [2.44, 11.62, 6.11], [1.05, 13.35, 6.93], [5.15, 9.01, 6.98], [2.41, 15.06, 7.82], [3.8, 10.75, 7.82], [5.15, 12.5, 8.66], [1.05, 16.76, 8.7], [2.41, 9.88, 9.5], [3.76, 14.2, 9.57], [1.08, 11.62, 10.34], [5.11, 15.91, 10.46], [3.75, 9.02, 11.22], [2.39, 13.32, 11.3], [5.11, 10.79, 12.01], [1.04, 15.05, 12.13], [2.31, 16.82, 12.95], [3.79, 12.46, 13.03], [1.08, 9.88, 13.75], [5.24, 14.05, 13.94], [3.78, 16.01, 14.59], [2.91, 11.05, 14.71], [4.75, 9.56, 15.22], [0.75, 13.83, 16.01], [2.57, 15.39, 16.51], [1.75, 11.78, 16.61], [0.34, 9.99, 17.32], [4.38, 14.24, 17.54], [1.64, 16.81, 18.17], [3.12, 12.47, 18.37], [4.44, 10.72, 19.14], [0.28, 15.16, 19.2], [3.03, 9.03, 19.96], [1.68, 13.39, 20.0], [0.34, 11.63, 20.85], [4.36, 15.96, 20.93], [1.69, 9.91, 21.71], [3.02, 14.21, 21.74], [4.4, 12.48, 22.56], [0.3, 16.83, 22.6], [3.04, 10.78, 23.46], [1.65, 15.08, 23.45], [0.3, 13.33, 24.3], [4.4, 9.07, 24.34], [3.01, 15.95, 25.16], [1.68, 11.64, 25.2], [4.36, 14.2, 25.98], [0.32, 9.92, 26.06], [1.66, 16.76, 26.9], [3.02, 12.53, 26.95], [0.26, 15.0, 27.7], [4.42, 10.83, 27.76], [3.1, 9.09, 28.53], [1.62, 13.34, 28.71], [0.66, 3.58, 13.85]]}, "notes_on_the_results": {"doubts": ["For H as an interstitial, at the boundary: in r²SCAN and PBEsol, its highest point along [1-30] has a filled level above the crystal's conduction edge, so the defect's own charge there may not be the cell's."]}, "run_times": ["search for forms and paths on the learned potential PET-MAD (145 atoms): 2,285 s on 16 vCPUs (AMD EPYC).", "r²SCAN relaxations of forms, paths and saddles in the DFT code, 112 runs (145 atoms): 69 to 11,903 s each on 8 vCPUs (AMD EPYC, Intel Xeon).", "search for forms and paths on the learned potential PET-MAD, 18 runs (145 to 217 atoms): 4 to 1,362 s each on 8 vCPUs (AMD EPYC, Intel Xeon).", "r²SCAN single point, with a search for lower electronic states, in the DFT code, 14 runs (145 to 216 atoms): 16 to 36 s each on one H100.", "HSE06 stresses of the perfect crystal, for its lattice, in the DFT code (2 atoms): 7 s on 16 vCPUs (AMD EPYC).", "HSE06 single point, with a search for lower electronic states, in the DFT code, 5 runs (145 atoms): 32 to 56 s each on one H100.", "r²SCAN electronic permittivity of the perfect crystal (2 atoms): 3 s on 16 vCPUs (AMD EPYC).", "DD-PBE0 stresses of the perfect crystal, for its lattice, in the DFT code (2 atoms): 12 s on 16 vCPUs (AMD EPYC).", "DD-PBE0 single point, with a search for lower electronic states, in the DFT code, 5 runs (145 atoms): 34 to 47 s each on one H100.", "PBEsol stresses of the perfect crystal, for its lattice, in the DFT code (2 atoms): 3 s on 16 vCPUs (AMD EPYC).", "PBEsol single point, with a search for lower electronic states, in the DFT code, in which at least one calculation stopped for want of memory, 5 runs: 327 to 1,305 s each on 8 vCPUs (AMD EPYC, Intel Xeon).", "PBEsol single point, with a search for lower electronic states, in the DFT code, 4 runs (145 atoms): 14 to 19 s each on one H100.", "PBEsol single point, with a search for lower electronic states, in the DFT code (145 atoms): 877 s on 8 vCPUs (Intel Xeon).", "r²SCAN single point, with a search for lower electronic states, in the DFT code, 4 runs (144 to 217 atoms): 13 to 21 s each on one H200.", "HSE06 single point, with a search for lower electronic states, in the DFT code, 4 runs (144 to 217 atoms): 33 to 42 s each on one H200.", "DD-PBE0 single point, with a search for lower electronic states, in the DFT code, 4 runs (144 to 217 atoms): 33 to 49 s each on one H200.", "PBEsol single point, with a search for lower electronic states, in the DFT code, 4 runs (144 to 217 atoms): 12 to 15 s each on one H200.", "r²SCAN band edges of the perfect crystal (2 atoms): 3 s on 16 vCPUs (AMD EPYC).", "HSE06 band edges of the perfect crystal (2 atoms): 5 s on 16 vCPUs (AMD EPYC).", "DD-PBE0 band edges of the perfect crystal (2 atoms): 6 s on 16 vCPUs (AMD EPYC).", "PBEsol band edges of the perfect crystal (2 atoms): 3 s on 16 vCPUs (AMD EPYC).", "r²SCAN relaxations of forms, paths and saddles in the DFT code, 12 runs (217 atoms): 159 to 760 s each on 16 vCPUs (AMD EPYC, Intel Xeon)."]}